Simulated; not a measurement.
{"material": "P2/c ZnWO₄(010) on I-42d ZnCN₂(110)", "family": "junctions of semiconductors and insulators", "design": {"substrate": "ZnCN2", "film": "ZnWO4", "fit": 1}, "method": "One abrupt interface between two stoichiometric slabs in vacuum, at 0 K, with the film strained to the substrate. Indices are on the axes of each space group's standard setting. Each crystal was relaxed beforehand in r²SCAN+rVV10 in VASP. The learned potential PET-MAD ranked its faces and endings, and with D3 chose the arrangement, and but for magnetic metals and some other magnets set the film's thinning and inner displacements and each slab's far face, which DFT holds as they are. r²SCAN+rVV10 in our DFT code (PAW, 480 eV, dipole correction) relaxed up to 6 Å on each side of the interface, and the same atoms of each slab alone, for up to three pairs of endings. The values are those of the pair with the highest work of separation less the cost of its two cuts, which is the potential's less what the bare slabs gain in DFT. Band edges are those of the unstrained bulk crystals in HSE06, plus any spin–orbit shift from r²SCAN in VASP, lined up by the atoms' potentials in each slab's middle, and followed to the interface along any field there.", "check_against_measurements": {"summary": "The valence offsets were compared with published measurements on 103 pairs, whatever face was measured, and the conduction offsets on 40, many of them derived from measured gaps. They were 0.91 and 0.93 eV off (root mean square). Half of the valence offsets were within 0.38 eV, but 19 missed by over 1 eV, and the worst by 3.9 eV. Sorted afterwards, those with a face that is said to be made neutral by a partly filled plane, or with a warning of a field, did no better than predicting no change, and those with a gap of over 6 eV were about 1.2 eV off. The work and the dipole are unchecked. About a fifth of the library was added after this comparison: most of its magnets, ordered alloys and semimetals, every crystal of over 24 atoms, and those with Pr, Nd or a noble gas.", "properties": {"valence offset": {"bar": "missed, with a mean error in a change of 0.92 eV, against a bar of 0.35 and 1.76 for predicting no change", "least_change_taken_as_resolved": "0.95 eV"}, "conduction offset": {"bar": "missed, with a mean error in a change of 0.70 eV, against a bar of 0.35 and 1.42 for predicting no change", "least_change_taken_as_resolved": "0.95 eV"}}}, "known_limit": "Our DFT code often warns that a k-mesh, which is shifted off Γ, lacks the crystal's symmetry. For 107 bulk crystals with that warning, the HSE06 gaps were within 0.1 eV of VASP's. Its effect on the slabs is untested.", "warnings": ["Nothing tests how far the two crystals would react in time, or whether this interface could be grown. Other faces, endings or oxygen contents can give very different values."], "substrate": {"formula": "ZnCN2", "space_group": "I-42d", "lattice_lengths_A": [8.693, 8.693, 5.449], "face": "(110)", "cells_in_the_ending": 1, "outer_planes_before_relaxing": "N, ZnC at 0.5 Å, N₂ at 0.8 Å, ZnC at 1.1 Å", "on_the_relaxed_bare_face": "each element's outermost atom lies at a depth of 0.0 Å for N, 0.3 Å for C and 0.9 Å for Zn", "hse06_gap_eV": 4.92, "r2scan_rvv10_gap_without_spin_orbit_coupling_eV": 3.79, "spin_orbit_coupling_included": true, "bare_ionisation_energy_eV": 7.4, "bare_electron_affinity_eV": 2.48}, "film": {"formula": "ZnWO4", "space_group": "P2/c", "lattice_lengths_A": [4.661, 5.689, 4.908], "face": "(010)", "cells_in_the_ending": 1, "outer_planes_before_relaxing": "O₂, Zn at 0.3 Å, W at 1.1 Å, O₂ at 1.6 Å", "on_the_relaxed_bare_face": "each element's outermost atom lies at a depth of 0.0 Å for O, 0.5 Å for Zn and 1.1 Å for W", "note": "The lattice lengths are the unstrained crystal's, and the bare levels the strained film's.", "hse06_gap_eV": 4.35, "r2scan_rvv10_gap_without_spin_orbit_coupling_eV": 3.26, "spin_orbit_coupling_included": true, "bare_ionisation_energy_eV": 8.04, "bare_electron_affinity_eV": 3.69}, "fit": "3 cells of ZnWO₄(010) on 2 of ZnCN₂(110), with [10-1] along [1-1-1], in 67.0 Å² and 240 atoms; the film is strained by +1.5% and −3.8% in the plane and +1.4% along its normal", "values": {"valence_offset_eV": -1.44, "conduction_offset_eV": -2.02, "work_of_separation_J_per_m2": 0.63, "shortest_distance_across_A": 2.0, "interface_dipole_eV": -0.8, "alignment": "staggered (type II), with the lower conduction edge in ZnWO₄ and the higher valence edge in ZnCN₂"}, "standard_errors": {}, "definitions": {"valence_offset_eV": "The film's valence edge less the substrate's.", "conduction_offset_eV": "The film's conduction edge less the substrate's.", "work_of_separation_J_per_m2": "The energy to part the interface into two relaxed slabs, with the film still strained.", "shortest_distance_across_A": "The shortest distance between an atom of the substrate and one of the film.", "interface_dipole_eV": "How far joining raises the film's levels against the substrate's, from where a common vacuum level puts them."}, "search": ["the learned potential PET-MAD, with D3's dispersion, relaxed 32 placings, and has a work of separation of 0.54 J/m² for this one", "ZnCN₂ ends, before relaxing and in one cell of its face, in N, ZnC at 0.5 Å, N₂ at 0.8 Å, ZnC at 1.1 Å", "ZnWO₄ ends, before relaxing and in one cell of its face, in O₂, Zn at 0.3 Å, W at 1.1 Å, O₂ at 1.6 Å"], "other_endings": [], "bonding": "shortest distance across 2.00 Å (Zn–N, the film's atom first); contacts within 1.17 times their covalent radii and 0.7 Å of both atoms' shortest: Zn–N 3.0 per nm² at 2.00–2.08 Å, O–Zn 1.5 per nm² at 2.19 Å", "structure": {"cell_A": [[-2.725, 6.147, 0.0], [-8.174, -6.147, 0.0], [0.0, 0.0, 53.76]], "symbols": "N C Zn N N Zn C N N C Zn N N Zn C N N C Zn N N Zn C N N C Zn N N Zn C N N C Zn N N Zn C N N C Zn N N Zn C N N C Zn N N Zn C N N C Zn N N Zn C N N C Zn N N Zn C N N C Zn N N Zn C N N C Zn N N Zn C N N C Zn N N Zn C N O O Zn W O O O O W Zn O O O O Zn W O O O O W Zn O O O O Zn W O O O O W Zn O O O O Zn W O O O O W Zn O O O O Zn W O O O O W Zn O O O O Zn W O O O O W Zn O O O O Zn W O O O O W Zn O O O O Zn W O O O O W Zn O O O O Zn W O O O O W Zn O O O O Zn W O O O O W Zn O O O O Zn W O O O O W Zn O O O O Zn W O O O O W Zn O O", "substrate_atoms": 96, "positions_from_the_learned_potential_A": [[-1.75, 1.43, 6.9], [-8.83, -4.32, 7.13], [-7.57, -2.03, 7.72], [-7.67, -3.89, 7.33], [-9.11, -0.87, 7.65], [-3.41, 1.15, 7.77], [-10.23, -1.21, 8.0], [-3.16, 4.68, 8.44], [-3.21, 1.42, 9.83], [-2.09, 1.14, 10.22], [-6.13, -1.18, 10.42], [-0.97, 0.79, 10.58], [-7.75, -2.3, 10.67], [-7.51, -4.31, 10.92], [-8.85, -1.92, 11.03], [-9.96, -1.6, 11.44], [-4.52, 1.61, 12.9], [-3.41, 1.95, 13.29], [-2.04, 4.33, 13.42], [-2.29, 2.33, 13.62], [-6.38, -0.74, 13.78], [-0.68, 1.26, 13.98], [-7.49, -1.13, 14.11], [-8.61, -1.46, 14.5], [-8.61, -4.69, 15.98], [-4.77, 1.13, 16.36], [-8.85, -1.26, 16.5], [-3.65, 0.74, 16.7], [-2.29, 3.81, 16.85], [-2.04, 1.82, 17.05], [-3.41, 4.2, 17.19], [-7.24, -1.61, 17.57], [-1.82, 1.63, 19.06], [-8.86, -4.22, 19.4], [-7.52, -1.86, 19.55], [-7.73, -3.86, 19.69], [-9.14, -0.78, 19.86], [-3.4, 1.24, 20.18], [-10.23, -1.16, 20.25], [-3.15, 4.65, 20.68], [-3.16, 1.42, 22.22], [-2.0, 1.15, 22.51], [-6.13, -1.26, 22.44], [-0.85, 0.81, 22.71], [-7.82, -2.27, 22.49], [-7.48, -4.15, 22.99], [-8.82, -1.81, 23.02], [-9.82, -1.37, 23.56], [-7.2, 1.43, 6.9], [-6.1, 1.83, 7.13], [-4.85, 4.11, 7.72], [-4.94, 2.26, 7.33], [-3.66, -0.87, 7.65], [-8.86, 1.15, 7.77], [-4.78, -1.21, 8.0], [-5.88, -1.47, 8.44], [-8.66, 1.42, 9.83], [-7.54, 1.14, 10.22], [-3.4, 4.97, 10.42], [-6.42, 0.79, 10.58], [-5.02, 3.85, 10.67], [-4.78, 1.84, 10.92], [-3.4, -1.92, 11.03], [-4.51, -1.6, 11.44], [-7.24, -4.53, 12.9], [-6.13, -4.2, 13.29], [-4.77, -1.82, 13.42], [-7.74, 2.33, 13.62], [-3.65, 5.41, 13.78], [-6.13, 1.26, 13.98], [-2.04, -1.13, 14.11], [-3.16, -1.46, 14.5], [-5.88, 1.46, 15.98], [-7.49, -5.02, 16.36], [-3.41, -1.26, 16.5], [-9.1, 0.74, 16.7], [-5.02, -2.33, 16.85], [-7.49, 1.82, 17.05], [-6.13, -1.95, 17.19], [-4.52, 4.53, 17.57], [-7.22, 1.59, 19.03], [-6.11, 1.92, 19.43], [-4.74, 4.3, 19.58], [-5.01, 2.3, 19.77], [-3.6, -0.73, 19.9], [-8.86, 1.2, 20.04], [-4.73, -1.13, 20.14], [-5.84, -1.49, 20.46], [-8.62, 1.44, 22.04], [-7.49, 1.11, 22.35], [-3.44, 4.92, 22.72], [-6.36, 0.72, 22.58], [-5.1, 3.8, 22.85], [-4.85, 1.81, 23.15], [-3.54, -2.12, 23.17], [-4.7, -1.98, 23.54], [-5.36, -1.43, 46.86], [-2.81, -0.16, 46.85], [-5.45, 2.27, 46.38], [-4.09, -0.8, 45.78], [-5.84, 3.8, 45.27], [-3.24, 4.85, 45.27], [-2.81, -0.28, 44.08], [-5.35, -1.32, 44.09], [-4.54, 4.33, 43.63], [-3.17, 1.25, 42.81], [-3.37, 5.07, 42.51], [-5.7, 3.58, 42.5], [-5.24, -1.53, 41.1], [-2.92, -0.06, 41.1], [-5.44, 2.28, 40.82], [-4.08, -0.8, 39.95], [-5.79, 3.79, 39.53], [-3.28, 4.86, 39.53], [-2.82, -0.26, 38.32], [-5.34, -1.33, 38.32], [-4.54, 4.33, 37.9], [-3.17, 1.25, 37.03], [-3.37, 5.06, 36.75], [-5.7, 3.59, 36.75], [-5.24, -1.53, 35.33], [-2.92, -0.06, 35.33], [-5.44, 2.28, 35.05], [-4.08, -0.8, 34.18], [-5.79, 3.79, 33.76], [-3.28, 4.86, 33.76], [-2.82, -0.26, 32.55], [-5.34, -1.33, 32.55], [-4.54, 4.33, 32.13], [-3.17, 1.25, 31.26], [-3.37, 5.06, 30.98], [-5.7, 3.59, 30.98], [-5.3, -1.55, 29.56], [-2.96, -0.04, 29.61], [-5.44, 2.24, 29.33], [-4.1, -0.79, 28.47], [-5.81, 3.8, 28.14], [-3.26, 4.85, 28.06], [-2.85, -0.29, 26.9], [-5.35, -1.32, 26.74], [-4.55, 4.3, 26.48], [-3.19, 1.22, 25.8], [-3.54, 5.06, 25.25], [-5.72, 3.46, 25.5], [-9.9, 0.62, 46.86], [-7.35, 1.89, 46.85], [-7.27, -1.82, 46.38], [-8.63, 1.25, 45.78], [-7.65, -0.3, 45.27], [-5.06, 0.75, 45.27], [-7.35, 1.77, 44.08], [-9.89, 0.73, 44.09], [-6.35, 0.23, 43.63], [-4.99, -2.85, 42.81], [-5.19, 0.97, 42.51], [-7.51, -0.52, 42.5], [-9.78, 0.52, 41.1], [-7.46, 1.99, 41.1], [-7.26, -1.82, 40.82], [-8.62, 1.25, 39.95], [-7.61, -0.31, 39.53], [-5.1, 0.76, 39.53], [-7.36, 1.79, 38.32], [-9.88, 0.72, 38.32], [-6.35, 0.23, 37.9], [-4.99, -2.85, 37.03], [-5.19, 0.96, 36.75], [-7.51, -0.5, 36.75], [-9.78, 0.52, 35.33], [-7.46, 1.99, 35.33], [-7.26, -1.82, 35.05], [-8.62, 1.25, 34.18], [-7.61, -0.31, 33.76], [-5.1, 0.76, 33.76], [-7.36, 1.79, 32.55], [-9.88, 0.72, 32.55], [-6.35, 0.23, 32.13], [-4.99, -2.85, 31.26], [-5.19, 0.96, 30.98], [-7.51, -0.5, 30.98], [-9.76, 0.51, 29.5], [-7.48, 1.99, 29.49], [-7.26, -1.84, 29.23], [-8.61, 1.22, 28.35], [-7.56, -0.3, 27.92], [-5.09, 0.77, 27.97], [-7.38, 1.77, 26.65], [-9.92, 0.64, 26.72], [-6.31, 0.25, 26.25], [-5.05, -2.78, 25.44], [-5.0, 0.93, 25.1], [-7.45, -0.49, 25.16], [-3.55, 2.67, 46.86], [-9.17, -2.21, 46.85], [-0.91, 0.23, 46.38], [-2.27, 3.3, 45.78], [-1.29, 1.75, 45.27], [-6.88, -3.34, 45.27], [-9.17, -2.32, 44.08], [-3.53, 2.78, 44.09], [-8.17, -3.87, 43.63], [-9.53, -0.8, 42.81], [-7.0, -3.12, 42.51], [-1.15, 1.53, 42.5], [-3.43, 2.57, 41.1], [-9.28, -2.11, 41.1], [-0.9, 0.23, 40.82], [-2.27, 3.3, 39.95], [-1.25, 1.74, 39.53], [-6.91, -3.33, 39.53], [-9.18, -2.31, 38.32], [-3.52, 2.76, 38.32], [-8.17, -3.87, 37.9], [-9.53, -0.8, 37.03], [-7.01, -3.14, 36.75], [-1.15, 1.55, 36.75], [-3.43, 2.57, 35.33], [-9.28, -2.11, 35.33], [-0.9, 0.23, 35.05], [-2.27, 3.3, 34.18], [-1.25, 1.74, 33.76], [-6.91, -3.33, 33.76], [-9.18, -2.31, 32.55], [-3.52, 2.76, 32.55], [-8.17, -3.87, 32.13], [-9.53, -0.8, 31.26], [-7.01, -3.14, 30.98], [-1.15, 1.55, 30.98], [-3.39, 2.56, 29.6], [-9.23, -2.08, 29.56], [-0.9, 0.22, 29.33], [-2.23, 3.29, 28.46], [-1.23, 1.74, 28.03], [-6.9, -3.36, 27.88], [-9.11, -2.31, 26.76], [-3.46, 2.77, 26.87], [-8.18, -3.92, 26.31], [-9.62, -0.88, 25.5], [-7.02, -3.46, 24.98], [-1.34, 1.6, 25.32]], "relaxed_positions_A": [[-1.75, 1.43, 6.9], [-8.83, -4.32, 7.13], [-7.57, -2.03, 7.72], [-7.67, -3.89, 7.33], [-9.11, -0.87, 7.65], [-3.41, 1.15, 7.77], [-10.23, -1.21, 8.0], [-3.16, 4.68, 8.44], [-3.21, 1.42, 9.83], [-2.09, 1.14, 10.22], [-6.13, -1.18, 10.42], [-0.97, 0.79, 10.58], [-7.75, -2.3, 10.67], [-7.51, -4.31, 10.92], [-8.85, -1.92, 11.03], [-9.96, -1.6, 11.44], [-4.52, 1.61, 12.9], [-3.41, 1.95, 13.29], [-2.04, 4.33, 13.42], [-2.29, 2.33, 13.62], [-6.38, -0.74, 13.78], [-0.68, 1.26, 13.98], [-7.49, -1.13, 14.11], [-8.61, -1.46, 14.5], [-8.61, -4.69, 15.98], [-4.77, 1.13, 16.36], [-8.85, -1.26, 16.5], [-3.65, 0.74, 16.7], [-2.29, 3.81, 16.85], [-2.04, 1.82, 17.05], [-3.41, 4.2, 17.19], [-7.24, -1.61, 17.57], [-1.82, 1.63, 19.07], [-8.86, -4.21, 19.42], [-7.52, -1.85, 19.55], [-7.73, -3.85, 19.7], [-9.14, -0.78, 19.88], [-3.4, 1.27, 20.17], [-10.23, -1.16, 20.28], [-3.15, 4.64, 20.71], [-3.17, 1.46, 22.24], [-2.02, 1.17, 22.52], [-6.15, -1.28, 22.46], [-0.87, 0.81, 22.73], [-7.84, -2.29, 22.52], [-7.49, -4.16, 23.0], [-8.83, -1.81, 23.04], [-9.82, -1.36, 23.59], [-7.2, 1.43, 6.9], [-6.1, 1.83, 7.13], [-4.85, 4.11, 7.72], [-4.94, 2.26, 7.33], [-3.66, -0.87, 7.65], [-8.86, 1.15, 7.77], [-4.78, -1.21, 8.0], [-5.88, -1.47, 8.44], [-8.66, 1.42, 9.83], [-7.54, 1.14, 10.22], [-3.4, 4.97, 10.42], [-6.42, 0.79, 10.58], [-5.02, 3.85, 10.67], [-4.78, 1.84, 10.92], [-3.4, -1.92, 11.03], [-4.51, -1.6, 11.44], [-7.24, -4.53, 12.9], [-6.13, -4.2, 13.29], [-4.77, -1.82, 13.42], [-7.74, 2.33, 13.62], [-3.65, 5.41, 13.78], [-6.13, 1.26, 13.98], [-2.04, -1.13, 14.11], [-3.16, -1.46, 14.5], [-5.88, 1.46, 15.98], [-7.49, -5.02, 16.36], [-3.41, -1.26, 16.5], [-9.1, 0.74, 16.7], [-5.02, -2.33, 16.85], [-7.49, 1.82, 17.05], [-6.13, -1.95, 17.19], [-4.52, 4.53, 17.57], [-7.22, 1.58, 19.04], [-6.12, 1.93, 19.44], [-4.74, 4.32, 19.58], [-5.01, 2.32, 19.8], [-3.59, -0.71, 19.92], [-8.87, 1.2, 20.03], [-4.72, -1.13, 20.17], [-5.84, -1.5, 20.49], [-8.62, 1.45, 22.05], [-7.5, 1.1, 22.38], [-3.46, 4.92, 22.75], [-6.36, 0.71, 22.62], [-5.13, 3.82, 22.87], [-4.86, 1.83, 23.13], [-3.56, -2.1, 23.21], [-4.72, -1.98, 23.59], [-5.36, -1.44, 46.9], [-2.81, -0.17, 46.89], [-5.45, 2.27, 46.41], [-4.09, -0.81, 45.82], [-5.83, 3.79, 45.31], [-3.24, 4.85, 45.31], [-2.81, -0.28, 44.12], [-5.35, -1.33, 44.12], [-4.53, 4.32, 43.67], [-3.17, 1.25, 42.85], [-3.37, 5.07, 42.54], [-5.69, 3.57, 42.54], [-5.24, -1.53, 41.13], [-2.92, -0.07, 41.13], [-5.44, 2.27, 40.85], [-4.08, -0.8, 39.98], [-5.79, 3.79, 39.56], [-3.28, 4.86, 39.56], [-2.82, -0.27, 38.35], [-5.34, -1.34, 38.35], [-4.54, 4.32, 37.93], [-3.17, 1.25, 37.07], [-3.37, 5.05, 36.79], [-5.69, 3.59, 36.78], [-5.24, -1.53, 35.37], [-2.92, -0.07, 35.36], [-5.44, 2.27, 35.08], [-4.08, -0.8, 34.22], [-5.79, 3.79, 33.8], [-3.28, 4.86, 33.8], [-2.82, -0.27, 32.59], [-5.34, -1.34, 32.59], [-4.54, 4.32, 32.17], [-3.17, 1.25, 31.3], [-3.37, 5.05, 31.02], [-5.69, 3.59, 31.02], [-5.31, -1.54, 29.6], [-2.95, -0.05, 29.64], [-5.44, 2.24, 29.34], [-4.1, -0.8, 28.5], [-5.82, 3.79, 28.16], [-3.26, 4.84, 28.09], [-2.86, -0.3, 26.92], [-5.36, -1.33, 26.78], [-4.55, 4.29, 26.5], [-3.19, 1.21, 25.81], [-3.55, 5.05, 25.28], [-5.71, 3.43, 25.52], [-9.9, 0.61, 46.9], [-7.35, 1.88, 46.89], [-7.27, -1.83, 46.41], [-8.63, 1.24, 45.82], [-7.65, -0.31, 45.31], [-5.06, 0.75, 45.31], [-7.35, 1.77, 44.12], [-9.89, 0.72, 44.12], [-6.35, 0.22, 43.67], [-4.99, -2.85, 42.85], [-5.19, 0.97, 42.54], [-7.51, -0.53, 42.54], [-9.78, 0.52, 41.13], [-7.46, 1.98, 41.13], [-7.26, -1.83, 40.85], [-8.62, 1.25, 39.98], [-7.61, -0.31, 39.56], [-5.09, 0.76, 39.56], [-7.36, 1.78, 38.35], [-9.88, 0.71, 38.35], [-6.35, 0.22, 37.93], [-4.99, -2.85, 37.07], [-5.19, 0.96, 36.79], [-7.51, -0.51, 36.78], [-9.78, 0.52, 35.37], [-7.46, 1.98, 35.36], [-7.26, -1.83, 35.08], [-8.62, 1.25, 34.22], [-7.61, -0.31, 33.8], [-5.09, 0.76, 33.8], [-7.36, 1.78, 32.59], [-9.88, 0.71, 32.59], [-6.35, 0.22, 32.17], [-4.99, -2.85, 31.3], [-5.19, 0.96, 31.02], [-7.51, -0.51, 31.02], [-9.77, 0.51, 29.54], [-7.48, 1.98, 29.54], [-7.26, -1.85, 29.23], [-8.61, 1.22, 28.38], [-7.57, -0.3, 27.95], [-5.08, 0.77, 28.01], [-7.38, 1.77, 26.7], [-9.93, 0.64, 26.76], [-6.32, 0.24, 26.28], [-5.05, -2.79, 25.48], [-5.02, 0.92, 25.14], [-7.46, -0.48, 25.18], [-3.55, 2.66, 46.9], [-9.17, -2.22, 46.89], [-0.91, 0.22, 46.41], [-2.27, 3.29, 45.82], [-1.29, 1.74, 45.31], [-6.87, -3.35, 45.31], [-9.17, -2.33, 44.12], [-3.53, 2.77, 44.12], [-8.17, -3.87, 43.67], [-9.53, -0.8, 42.85], [-7.0, -3.13, 42.54], [-1.15, 1.52, 42.54], [-3.43, 2.56, 41.13], [-9.28, -2.12, 41.13], [-0.9, 0.22, 40.85], [-2.27, 3.3, 39.98], [-1.25, 1.74, 39.56], [-6.91, -3.34, 39.56], [-9.18, -2.31, 38.35], [-3.52, 2.76, 38.35], [-8.17, -3.87, 37.93], [-9.53, -0.8, 37.07], [-7.01, -3.14, 36.79], [-1.15, 1.54, 36.78], [-3.43, 2.56, 35.37], [-9.28, -2.12, 35.36], [-0.9, 0.22, 35.08], [-2.27, 3.3, 34.22], [-1.25, 1.74, 33.8], [-6.91, -3.34, 33.8], [-9.18, -2.31, 32.59], [-3.52, 2.76, 32.59], [-8.17, -3.87, 32.17], [-9.53, -0.8, 31.3], [-7.01, -3.14, 31.02], [-1.15, 1.54, 31.02], [-3.39, 2.56, 29.63], [-9.22, -2.09, 29.6], [-0.9, 0.22, 29.33], [-2.23, 3.28, 28.49], [-1.23, 1.73, 28.05], [-6.9, -3.37, 27.91], [-9.1, -2.32, 26.79], [-3.46, 2.77, 26.9], [-8.19, -3.92, 26.33], [-9.62, -0.88, 25.52], [-7.02, -3.45, 25.02], [-1.34, 1.59, 25.34]], "largest_force_eV_per_A": 0.037}, "run_times": ["structure search with the learned potential PET-MAD and D3 (240 atoms): 759 s on 16 vCPUs (AMD EPYC).", "r²SCAN+rVV10 potentials and edges of a bulk crystal in our DFT code, 2 runs (12 to 16 atoms): 10 to 11 s each on 16 vCPUs (AMD EPYC, Intel Xeon).", "HSE06 band edges of a bulk crystal in our DFT code, 2 runs (12 to 16 atoms): 9 to 15 s each on 16 vCPUs (AMD EPYC).", "r²SCAN+rVV10 relaxation of a slab in our DFT code, 3 runs (96 to 240 atoms): 88 to 1,411 s each on 16 vCPUs (Intel Xeon).", "r²SCAN+rVV10 single point of a slab in our DFT code, 3 runs (96 to 240 atoms): 57 to 223 s each on 16 vCPUs (Intel Xeon)."]}